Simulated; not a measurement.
{"material": "P3₁21 BaZnO₂(01-12) on I4₁/amd Mg₂NF(001)", "family": "junctions of semiconductors and insulators", "design": {"substrate": "Mg2NF", "film": "BaZnO2", "fit": 1}, "method": "One abrupt interface between two stoichiometric slabs in vacuum, at 0 K, with the film strained to the substrate. Indices are on the axes of each space group's standard setting. Each crystal was relaxed beforehand in r²SCAN+rVV10 in VASP. The learned potential PET-MAD ranked its faces and endings, and with D3 chose the arrangement, and but for magnetic metals and some other magnets set the film's thinning and inner displacements and each slab's far face, which DFT holds as they are. r²SCAN+rVV10 in our DFT code (PAW, 480 eV, dipole correction) relaxed up to 6 Å on each side of the interface, and the same atoms of each slab alone, for up to three pairs of endings. The values are those of the pair with the highest work of separation less the cost of its two cuts, which is the potential's less what the bare slabs gain in DFT. Band edges are those of the unstrained bulk crystals in HSE06, plus any spin–orbit shift from r²SCAN in VASP, lined up by the atoms' potentials in each slab's middle, and followed to the interface along any field there.", "check_against_measurements": {"summary": "The valence offsets were compared with published measurements on 103 pairs, whatever face was measured, and the conduction offsets on 40, many of them derived from measured gaps. They were 0.91 and 0.93 eV off (root mean square). Half of the valence offsets were within 0.38 eV, but 19 missed by over 1 eV, and the worst by 3.9 eV. Sorted afterwards, those with a face that is said to be made neutral by a partly filled plane, or with a warning of a field, did no better than predicting no change, and those with a gap of over 6 eV were about 1.2 eV off. The work and the dipole are unchecked. About a fifth of the library was added after this comparison: most of its magnets, ordered alloys and semimetals, every crystal of over 24 atoms, and those with Pr, Nd or a noble gas.", "properties": {"valence offset": {"bar": "missed, with a mean error in a change of 0.92 eV, against a bar of 0.35 and 1.76 for predicting no change", "least_change_taken_as_resolved": "0.95 eV"}, "conduction offset": {"bar": "missed, with a mean error in a change of 0.70 eV, against a bar of 0.35 and 1.42 for predicting no change", "least_change_taken_as_resolved": "0.95 eV"}}}, "known_limit": "Our DFT code often warns that a k-mesh, which is shifted off Γ, lacks the crystal's symmetry. For 107 bulk crystals with that warning, the HSE06 gaps were within 0.1 eV of VASP's. Its effect on the slabs is untested.", "warnings": ["Nothing tests how far the two crystals would react in time, or whether this interface could be grown. Other faces, endings or oxygen contents can give very different values."], "caution": "Some of these results are doubtful; see the notes after them.", "substrate": {"formula": "Mg2NF", "space_group": "I4_1/amd", "lattice_lengths_A": [4.156, 4.156, 9.986], "face": "(001)", "cells_in_the_ending": 1, "outer_planes_before_relaxing": "Mg, NF at 0.4 Å, Mg at 0.7 Å, Mg at 2.5 Å", "on_the_relaxed_bare_face": "each element's outermost atom lies at a depth of 0.0 Å for Mg, 0.1 Å for F and 0.3 Å for N", "hse06_gap_eV": 3.67, "r2scan_rvv10_gap_without_spin_orbit_coupling_eV": 2.93, "spin_orbit_coupling_included": false, "bare_ionisation_energy_eV": 4.92, "bare_electron_affinity_eV": 1.25}, "film": {"formula": "BaZnO2", "space_group": "P3_121", "lattice_lengths_A": [5.863, 5.863, 6.701], "face": "(01-12)", "cells_in_the_ending": 1, "outer_planes_before_relaxing": "O, O at 0.3 Å, Ba₃Zn₂O at 1.2 Å, ZnO at 1.5 Å (the cut goes through a plane of O₂, and leaves it partly filled, with O)", "on_the_relaxed_bare_face": "each element's outermost atom lies at a depth of 0.0 Å for O, 0.7 Å for Ba and 1.1 Å for Zn", "note": "The lattice lengths are the unstrained crystal's, and the bare levels the strained film's.", "hse06_gap_eV": 3.98, "r2scan_rvv10_gap_without_spin_orbit_coupling_eV": 2.82, "spin_orbit_coupling_included": true, "bare_ionisation_energy_eV": 6.07, "bare_electron_affinity_eV": 2.09}, "fit": "1 cell of BaZnO₂(01-12) on 4 of Mg₂NF(001), with [2-1-10] along [110], in 69.1 Å² and 212 atoms; the film is strained by +0.2% and −3.4% in the plane and +1.5% along its normal", "values": {"valence_offset_eV": -1.23, "conduction_offset_eV": -0.92, "work_of_separation_J_per_m2": 1.26, "shortest_distance_across_A": 1.92, "interface_dipole_eV": -0.08, "alignment": "staggered (type II), with the lower conduction edge in BaZnO₂ and the higher valence edge in Mg₂NF"}, "standard_errors": {}, "definitions": {"valence_offset_eV": "The film's valence edge less the substrate's.", "conduction_offset_eV": "The film's conduction edge less the substrate's.", "work_of_separation_J_per_m2": "The energy to part the interface into two relaxed slabs, with the film still strained.", "shortest_distance_across_A": "The shortest distance between an atom of the substrate and one of the film.", "interface_dipole_eV": "How far joining raises the film's levels against the substrate's, from where a common vacuum level puts them."}, "search": ["the learned potential PET-MAD, with D3's dispersion, relaxed 32 placings, and has a work of separation of 1.36 J/m² for this one", "Mg₂NF ends, before relaxing and in one cell of its face, in Mg, NF at 0.4 Å, Mg at 0.7 Å, Mg at 2.5 Å", "BaZnO₂ ends, before relaxing and in one cell of its face, in O, O at 0.3 Å, Ba₃Zn₂O at 1.2 Å, ZnO at 1.5 Å (the cut goes through a plane of O₂, and leaves it partly filled, with O)", "BaZnO₂ is chiral, and the search may have laid it in either hand"], "other_endings": [], "bonding": "shortest distance across 1.92 Å (O–Mg, the film's atom first); contacts within 1.17 times their covalent radii and 0.7 Å of both atoms' shortest: O–Mg 5.8 per nm² at 1.92–2.20 Å, Zn–N 1.4 per nm² at 1.99 Å, Zn–Mg 2.9 per nm² at 2.64–2.65 Å, Ba–F 2.9 per nm² at 2.92–3.09 Å, Ba–N 1.4 per nm² at 3.22 Å, Ba–Mg 2.9 per nm² at 3.68–3.84 Å", "structure": {"cell_A": [[4.156, 4.156, 0.0], [-8.312, 8.312, 0.0], [0.0, 0.0, 53.76]], "symbols": "Mg N F Mg Mg N F Mg Mg N F Mg Mg N F Mg Mg N F Mg Mg N F Mg Mg N F Mg Mg N F Mg Mg N F Mg Mg N F Mg Mg N F Mg Mg N F Mg Mg N F Mg Mg N F Mg Mg N F Mg Mg N F Mg Mg N F Mg Mg N F Mg Mg N F Mg Mg N F Mg Mg N F Mg Mg N F Mg Mg N F Mg Mg N F Mg Mg N F Mg Mg N F Mg Mg N F Mg Mg N F Mg Mg N F Mg Mg N F Mg Mg N F Mg Mg N F Mg O O Zn O Ba Ba Zn Ba O Zn O O O O Zn O Ba Ba Zn Ba O Zn O O O O Zn O Ba Ba Zn Ba O Zn O O O O Zn O Ba Ba Zn Ba O Zn O O O O Zn O Ba Ba Zn Ba O Zn O O O O Zn O Ba Ba Zn Ba O Zn O O O O Zn O Ba Ba Zn Ba O Zn O O", "substrate_atoms": 128, "positions_from_the_learned_potential_A": [[-2.08, 6.23, 7.36], [-2.08, 8.31, 7.69], [-0.0, 6.23, 7.42], [-0.0, 8.31, 7.95], [-2.08, 8.31, 9.79], [-0.0, 8.31, 10.16], [-2.08, 6.23, 10.22], [-4.16, 6.23, 10.55], [-0.0, 8.31, 12.3], [-0.0, 6.23, 12.66], [-2.08, 8.31, 12.66], [-2.08, 6.23, 13.03], [-0.0, 6.23, 14.79], [-2.08, 6.23, 15.16], [-0.0, 8.31, 15.16], [-2.08, 4.16, 15.53], [-2.08, 6.23, 17.29], [-2.08, 8.31, 17.66], [-0.0, 6.23, 17.66], [-4.16, 4.16, 18.03], [-2.08, 8.31, 19.78], [-0.0, 8.31, 20.15], [-2.08, 6.23, 20.15], [-4.16, 6.23, 20.52], [-4.15, 4.16, 22.24], [-0.0, 6.28, 22.65], [-2.1, 8.3, 22.58], [-2.08, 6.24, 23.0], [0.06, 6.3, 24.77], [-2.08, 6.25, 25.14], [-0.01, 8.32, 25.73], [-1.85, 4.12, 25.55], [-2.08, 10.39, 7.36], [-6.24, 8.31, 7.69], [-4.16, 6.23, 7.42], [-4.16, 8.31, 7.95], [-6.24, 8.31, 9.79], [-4.16, 8.31, 10.16], [-2.08, 10.39, 10.22], [-4.16, 10.39, 10.55], [-4.16, 8.31, 12.3], [-4.16, 6.23, 12.66], [-6.23, 8.31, 12.66], [-6.23, 6.23, 13.03], [-4.16, 6.23, 14.79], [-2.08, 10.39, 15.16], [-4.16, 8.31, 15.16], [-2.08, 8.31, 15.53], [-2.08, 10.39, 17.29], [-6.23, 8.31, 17.66], [-4.16, 6.23, 17.66], [-4.16, 8.31, 18.03], [-6.23, 8.31, 19.78], [-4.16, 8.31, 20.15], [-2.08, 10.39, 20.15], [-4.16, 10.39, 20.52], [-4.17, 8.32, 22.29], [-4.15, 6.21, 22.66], [-6.22, 8.29, 22.52], [-2.1, 10.4, 23.02], [-4.2, 6.2, 24.78], [-2.09, 10.36, 25.14], [-4.17, 8.27, 25.07], [-2.21, 8.37, 25.57], [2.07, 2.08, 7.36], [2.07, 4.16, 7.69], [-4.16, 10.39, 7.42], [4.15, 4.15, 7.95], [2.08, 4.16, 9.79], [4.15, 4.16, 10.16], [-6.24, 10.39, 10.22], [-0.0, 2.08, 10.55], [4.16, 4.16, 12.3], [-4.16, 10.39, 12.66], [2.08, 4.16, 12.66], [2.08, 2.08, 13.03], [-4.16, 10.39, 14.79], [2.08, 2.08, 15.16], [4.16, 4.16, 15.16], [-6.23, 8.31, 15.53], [2.08, 2.08, 17.29], [2.08, 4.16, 17.66], [-4.16, 10.39, 17.66], [0.0, 0.0, 18.03], [2.08, 4.16, 19.78], [4.16, 4.16, 20.15], [2.08, 2.08, 20.15], [0.0, 2.08, 20.52], [4.15, 4.15, 22.24], [-4.15, 10.41, 22.64], [2.06, 4.16, 22.56], [-6.24, 10.37, 23.0], [-4.19, 10.42, 24.79], [-6.24, 10.36, 25.08], [-4.16, 12.45, 25.54], [-6.19, 8.31, 25.68], [2.07, 6.23, 7.36], [-2.08, 4.16, 7.69], [-0.0, 2.08, 7.42], [-0.0, 4.15, 7.95], [-2.08, 4.16, 9.79], [-0.0, 4.16, 10.16], [2.08, 6.23, 10.22], [-0.0, 6.23, 10.55], [-0.0, 4.16, 12.3], [-0.0, 2.08, 12.66], [-2.08, 4.16, 12.66], [-2.08, 2.08, 13.03], [-0.0, 2.08, 14.79], [2.08, 6.23, 15.16], [-0.0, 4.16, 15.16], [2.08, 4.16, 15.53], [2.08, 6.23, 17.29], [-2.08, 4.16, 17.66], [-0.0, 2.08, 17.66], [0.0, 4.16, 18.03], [-2.08, 4.16, 19.78], [-0.0, 4.16, 20.15], [2.08, 6.23, 20.15], [0.0, 6.23, 20.52], [0.02, 4.15, 22.32], [-0.0, 2.05, 22.63], [-2.05, 4.18, 22.58], [-2.06, 2.08, 23.01], [0.03, 2.01, 24.78], [-2.05, 2.12, 25.13], [0.05, 4.2, 24.88], [2.01, 4.12, 25.62], [-4.7, 10.94, 46.4], [-1.4, 3.0, 46.07], [-0.42, 4.25, 45.26], [-3.75, 8.36, 45.3], [-2.39, 10.53, 45.61], [3.32, 4.82, 45.41], [-3.13, 6.7, 45.03], [0.5, 7.55, 45.22], [-1.5, 5.89, 45.05], [-5.28, 9.67, 45.21], [-6.68, 8.74, 44.32], [0.96, 4.77, 44.13], [-4.47, 5.73, 43.94], [-4.41, 10.56, 43.38], [-7.67, 7.92, 42.75], [-3.06, 3.42, 42.67], [-1.44, 5.45, 42.41], [-4.27, 8.2, 42.52], [1.72, 5.8, 42.54], [1.48, 2.65, 42.49], [-0.65, 1.1, 42.38], [-4.53, 4.72, 42.31], [-1.79, 7.91, 41.48], [-6.56, 8.08, 41.18], [0.63, 5.06, 40.99], [-3.66, 5.63, 40.68], [-2.73, 7.11, 39.91], [1.97, 2.64, 39.85], [3.55, 4.7, 39.75], [0.74, 7.36, 39.68], [-5.8, 9.15, 39.68], [-1.94, 10.17, 39.62], [-4.01, 8.59, 39.54], [0.49, 3.9, 39.45], [-0.98, 2.95, 38.68], [-1.6, 7.25, 38.37], [-6.87, 8.39, 38.15], [1.31, 4.81, 37.84], [-1.92, 2.13, 37.07], [-5.53, 5.97, 37.01], [-3.95, 8.04, 36.91], [1.55, 2.39, 36.84], [-0.83, 8.33, 36.85], [-1.13, 5.2, 36.79], [-3.19, 3.62, 36.7], [-7.01, 7.24, 36.62], [-4.32, 10.44, 35.84], [-0.79, 2.27, 35.53], [-1.9, 7.58, 35.31], [-6.18, 8.15, 35.0], [-5.26, 9.63, 34.24], [-0.55, 5.16, 34.17], [1.02, 7.22, 34.07], [-1.79, 9.88, 34.0], [-0.01, 3.36, 34.01], [3.85, 4.38, 33.95], [1.78, 2.8, 33.87], [-2.03, 6.42, 33.78], [-3.5, 5.47, 33.0], [-4.13, 9.77, 32.69], [-1.05, 2.62, 32.49], [-1.29, 7.4, 32.2], [-4.47, 4.67, 31.4], [0.11, 0.17, 31.26], [1.73, 2.35, 31.2], [-1.18, 4.89, 31.15], [-3.33, 10.89, 31.22], [-3.61, 7.75, 31.17], [-5.67, 6.26, 31.13], [-1.4, 1.46, 31.01], [1.19, 4.83, 30.35], [-3.47, 4.72, 29.8], [-4.04, 10.04, 29.53], [-0.54, 2.42, 29.44], [0.29, 3.69, 28.35], [-2.68, 7.94, 27.64], [-5.43, 5.78, 28.45], [4.08, 4.18, 28.45], [-2.1, 6.22, 27.14], [1.25, 6.76, 28.29], [-1.34, 4.58, 27.52], [-4.37, 8.9, 28.1], [-5.96, 8.16, 27.64], [1.8, 4.26, 27.52]], "relaxed_positions_A": [[-2.08, 6.23, 7.36], [-2.08, 8.31, 7.69], [-0.0, 6.23, 7.42], [-0.0, 8.31, 7.95], [-2.08, 8.31, 9.79], [-0.0, 8.31, 10.16], [-2.08, 6.23, 10.22], [-4.16, 6.23, 10.55], [0.0, 8.31, 12.3], [0.0, 6.23, 12.66], [-2.08, 8.31, 12.66], [-2.08, 6.23, 13.03], [0.0, 6.23, 14.79], [-2.08, 6.23, 15.16], [0.0, 8.31, 15.16], [-2.08, 4.16, 15.53], [-2.08, 6.23, 17.29], [-2.08, 8.31, 17.66], [0.0, 6.23, 17.66], [-4.16, 4.16, 18.03], [-2.08, 8.31, 19.78], [0.0, 8.31, 20.15], [-2.08, 6.23, 20.15], [-4.16, 6.23, 20.52], [-4.15, 4.16, 22.25], [0.0, 6.28, 22.68], [-2.09, 8.3, 22.62], [-2.07, 6.24, 23.02], [0.06, 6.3, 24.79], [-2.08, 6.25, 25.18], [-0.04, 8.32, 25.91], [-1.82, 4.13, 25.58], [-2.08, 10.39, 7.36], [-6.24, 8.31, 7.69], [-4.16, 6.23, 7.42], [-4.16, 8.31, 7.95], [-6.24, 8.31, 9.79], [-4.16, 8.31, 10.16], [-2.08, 10.39, 10.22], [-4.16, 10.39, 10.55], [-4.16, 8.31, 12.3], [-4.16, 6.23, 12.66], [-6.23, 8.31, 12.66], [-6.23, 6.23, 13.03], [-4.16, 6.23, 14.79], [-2.08, 10.39, 15.16], [-4.16, 8.31, 15.16], [-2.08, 8.31, 15.53], [-2.08, 10.39, 17.29], [-6.23, 8.31, 17.66], [-4.16, 6.23, 17.66], [-4.16, 8.31, 18.03], [-6.23, 8.31, 19.78], [-4.16, 8.31, 20.15], [-2.08, 10.39, 20.15], [-4.16, 10.39, 20.52], [-4.17, 8.32, 22.29], [-4.15, 6.21, 22.69], [-6.22, 8.29, 22.55], [-2.09, 10.39, 23.03], [-4.2, 6.21, 24.8], [-2.09, 10.36, 25.18], [-4.17, 8.27, 25.1], [-2.21, 8.36, 25.6], [2.07, 2.08, 7.36], [2.07, 4.16, 7.69], [-4.16, 10.39, 7.42], [4.15, 4.15, 7.95], [2.08, 4.16, 9.79], [4.15, 4.16, 10.16], [-6.24, 10.39, 10.22], [-0.0, 2.08, 10.55], [4.16, 4.16, 12.3], [-4.16, 10.39, 12.66], [2.08, 4.16, 12.66], [2.08, 2.08, 13.03], [-4.16, 10.39, 14.79], [2.08, 2.08, 15.16], [4.16, 4.16, 15.16], [-6.23, 8.31, 15.53], [2.08, 2.08, 17.29], [2.08, 4.16, 17.66], [-4.16, 10.39, 17.66], [0.0, 0.0, 18.03], [2.08, 4.16, 19.78], [4.16, 4.16, 20.15], [2.08, 2.08, 20.15], [0.0, 2.08, 20.52], [4.15, 4.15, 22.25], [-4.15, 10.4, 22.66], [2.07, 4.17, 22.6], [-6.23, 10.37, 23.02], [-4.18, 10.42, 24.8], [-6.23, 10.35, 25.11], [-4.17, 12.46, 25.53], [-6.19, 8.31, 25.69], [2.07, 6.23, 7.36], [-2.08, 4.16, 7.69], [-0.0, 2.08, 7.42], [-0.0, 4.15, 7.95], [-2.08, 4.16, 9.79], [-0.0, 4.16, 10.16], [2.08, 6.23, 10.22], [-0.0, 6.23, 10.55], [0.0, 4.16, 12.3], [0.0, 2.08, 12.66], [-2.08, 4.16, 12.66], [-2.08, 2.08, 13.03], [0.0, 2.08, 14.79], [2.08, 6.23, 15.16], [0.0, 4.16, 15.16], [2.08, 4.16, 15.53], [2.08, 6.23, 17.29], [-2.08, 4.16, 17.66], [0.0, 2.08, 17.66], [0.0, 4.16, 18.03], [-2.08, 4.16, 19.78], [0.0, 4.16, 20.15], [2.08, 6.23, 20.15], [0.0, 6.23, 20.52], [0.02, 4.15, 22.32], [0.0, 2.05, 22.65], [-2.05, 4.18, 22.62], [-2.06, 2.09, 23.03], [0.03, 2.0, 24.8], [-2.06, 2.14, 25.18], [0.06, 4.2, 24.9], [2.01, 4.11, 25.62], [-4.74, 10.92, 46.39], [-1.44, 2.98, 46.06], [-0.45, 4.23, 45.25], [-3.78, 8.34, 45.29], [-2.42, 10.51, 45.61], [3.29, 4.8, 45.4], [-3.16, 6.68, 45.02], [0.46, 7.53, 45.21], [-1.54, 5.87, 45.04], [-5.32, 9.65, 45.2], [-6.72, 8.72, 44.31], [0.93, 4.75, 44.12], [-4.5, 5.71, 43.93], [-4.45, 10.54, 43.37], [-7.7, 7.9, 42.74], [-3.09, 3.39, 42.66], [-1.47, 5.43, 42.4], [-4.31, 8.18, 42.51], [1.69, 5.78, 42.53], [1.44, 2.63, 42.48], [-0.68, 1.08, 42.37], [-4.56, 4.7, 42.3], [-1.82, 7.89, 41.47], [-6.6, 8.06, 41.17], [0.59, 5.04, 40.98], [-3.7, 5.61, 40.67], [-2.77, 7.09, 39.9], [1.94, 2.62, 39.84], [3.51, 4.68, 39.74], [0.7, 7.34, 39.67], [-5.83, 9.13, 39.68], [-1.98, 10.15, 39.61], [-4.04, 8.57, 39.53], [0.45, 3.88, 39.44], [-1.01, 2.93, 38.67], [-1.64, 7.23, 38.36], [-6.9, 8.37, 38.14], [1.28, 4.79, 37.83], [-1.95, 2.11, 37.06], [-5.56, 5.95, 37.0], [-3.98, 8.02, 36.9], [1.52, 2.37, 36.83], [-0.86, 8.31, 36.84], [-1.16, 5.18, 36.78], [-3.23, 3.6, 36.7], [-7.04, 7.22, 36.61], [-4.35, 10.42, 35.83], [-0.82, 2.25, 35.52], [-1.93, 7.56, 35.3], [-6.22, 8.13, 34.99], [-5.29, 9.61, 34.23], [-0.59, 5.14, 34.16], [0.99, 7.2, 34.06], [-1.82, 9.86, 33.99], [-0.04, 3.34, 34.0], [3.82, 4.36, 33.94], [1.75, 2.78, 33.86], [-2.07, 6.4, 33.77], [-3.53, 5.45, 32.99], [-4.16, 9.75, 32.68], [-1.12, 2.6, 32.5], [-1.33, 7.38, 32.19], [-4.49, 4.64, 31.39], [0.11, 0.17, 31.3], [1.73, 2.31, 31.18], [-1.21, 4.86, 31.13], [-3.35, 10.89, 31.21], [-3.64, 7.74, 31.12], [-5.69, 6.24, 31.12], [-1.42, 1.44, 31.01], [1.18, 4.77, 30.32], [-3.47, 4.72, 29.81], [-4.13, 10.06, 29.55], [-0.55, 2.41, 29.47], [0.32, 3.71, 28.44], [-2.72, 7.94, 27.7], [-5.41, 5.77, 28.42], [4.08, 4.19, 28.45], [-2.1, 6.23, 27.17], [1.25, 6.76, 28.25], [-1.3, 4.6, 27.57], [-4.4, 8.94, 28.07], [-5.97, 8.13, 27.66], [1.8, 4.27, 27.53]], "largest_force_eV_per_A": 0.064}, "notes_on_the_results": {"warnings": ["BaZnO₂'s bare levels, and so the dipole, are those of its partly filled plane, and may be far from a real surface's. So may the line-up, where the crystals hardly bond.", "The joined cell has rearranged, moving an atom of Zn in BaZnO₂ by 1.3 Å, and another search could end elsewhere."]}, "run_times": ["structure search with the learned potential PET-MAD and D3 (212 atoms): 530 s on 16 vCPUs (AMD EPYC).", "r²SCAN+rVV10 potentials and edges of a bulk crystal in our DFT code, 2 runs (8 to 12 atoms): 4 to 10 s each on 16 vCPUs (AMD EPYC, Intel Xeon).", "HSE06 band edges of a bulk crystal in our DFT code, 2 runs (8 to 12 atoms): 4 to 13 s each on 16 vCPUs (AMD EPYC).", "r²SCAN+rVV10 relaxation of a slab in our DFT code, 3 runs (84 to 212 atoms): 88 to 1,332 s each on 16 vCPUs (Intel Xeon).", "r²SCAN+rVV10 single point of a slab in our DFT code, 3 runs (84 to 212 atoms): 94 to 343 s each on 16 vCPUs (Intel Xeon)."]}